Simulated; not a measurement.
{"series": "The antiphase boundary on (1 1 0) in zinc-blende BN, by free carriers", "what_changes": "the free carriers", "about": "These values are gathered from the members' own records, and the series may have further members that aren't given here. A pair of members is compared in the methods that have both. The methods disagree on it if two put it in opposite orders, each by more than any stated margin, and it's otherwise too close to tell if one is within that margin. Signs are counted likewise. A percentage is null where the mean size is within the margin. Agreement between methods doesn't show that they're right.", "quantities": [{"quantity": "the fault's energy, in mJ/m²", "methods_and_checks": [{"for": ["10×10²⁰ free electrons per cm³", "2×10²⁰ free electrons per cm³", "2×10²⁰ free holes per cm³", "10×10²⁰ free holes per cm³"], "about": "r²SCAN relaxed a member in the DFT code, with plane waves and PAW, and any other functional is a single point on that structure, scaled to its own volume but for HSE06 and TASK. The carriers have a uniform background of opposite charge in place of dopants, in the neutral crystal's lattice. The smearing weakens their binding, and a deep level can draw only on the carriers of this short cell. Boundaries of this sort haven't been checked against measurements. The effect of strain or of carriers hasn't been checked against measurements."}, {"for": ["none"], "about": "r²SCAN relaxed a member in the DFT code, with plane waves and PAW, and any other functional is a single point on that structure, scaled to its own volume but for HSE06 and TASK. Boundaries of this sort haven't been checked against measurements."}], "members": [{"member": "10×10²⁰ free electrons per cm³", "note": "In HSE06 the DFT code warned of excitonic_instability. That is a numerical caution on a cell with little or no gap, and not a finding.", "r2SCAN": 6143.0, "HSE06": 6118.0, "PBEsol": 5811.0, "LDA": 5980.0}, {"member": "2×10²⁰ free electrons per cm³", "note": "In HSE06 the DFT code warned of excitonic_instability. That is a numerical caution on a cell with little or no gap, and not a finding.", "r2SCAN": 6164.0, "HSE06": 6111.0, "PBEsol": 5815.0, "LDA": 5982.0}, {"member": "none", "r2SCAN": 6168.0, "HSE06": 6112.0, "PBEsol": 5817.0, "LDA": 5983.0}, {"member": "2×10²⁰ free holes per cm³", "note": "In HSE06 the DFT code warned of excitonic_instability. That is a numerical caution on a cell with little or no gap, and not a finding.", "r2SCAN": 6060.0, "HSE06": 5997.0, "PBEsol": 5714.0, "LDA": 5875.0}, {"member": "10×10²⁰ free holes per cm³", "note": "In HSE06 the DFT code warned of excitonic_instability. That is a numerical caution on a cell with little or no gap, and not a finding.", "r2SCAN": 5772.0, "HSE06": 5660.0, "PBEsol": 5448.0, "LDA": 5598.0}], "agreement": {"margin": 2.0, "all methods": {"on_each_member's_sign": {"agree": 5, "disagree": 0}, "on_each_pair's_order": {"agree": 7, "disagree": 2, "too_close_to_tell": 1}}, "HSE06 against r2SCAN": {"on_each_member's_sign": {"agree": 5, "disagree": 0}, "on_each_pair's_order": {"agree": 7, "disagree": 2, "too_close_to_tell": 1}, "mean_difference": -61.8, "mean_absolute_difference_as_percent_of_the_mean_size": 1.0, "mean_absolute_difference_in_changes_between_members_as_percent_of_their_mean_size": 20.5}, "PBEsol against r2SCAN": {"on_each_member's_sign": {"agree": 5, "disagree": 0}, "on_each_pair's_order": {"agree": 9, "disagree": 0, "too_close_to_tell": 1}, "mean_difference": -340.0, "mean_absolute_difference_as_percent_of_the_mean_size": 5.6, "mean_absolute_difference_in_changes_between_members_as_percent_of_their_mean_size": 7.9}, "LDA against r2SCAN": {"on_each_member's_sign": {"agree": 5, "disagree": 0}, "on_each_pair's_order": {"agree": 8, "disagree": 0, "too_close_to_tell": 2}, "mean_difference": -178.0, "mean_absolute_difference_as_percent_of_the_mean_size": 2.9, "mean_absolute_difference_in_changes_between_members_as_percent_of_their_mean_size": 6.1}}}]}